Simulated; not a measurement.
{"title": "Electromigration barriers: the Al interstitial in CuAl", "crystal": {"formula": "CuAl", "structure": "space group C2/m", "space group": "C2/m (12)", "r²SCAN conventional cell's edges in Å, and its angles": [11.975, 4.066, 6.854, 90.0, 124.883, 90.0]}, "method": "Plane-wave PAW DFT in our DFT code, in a periodic cell of 100 sites, at the perfect crystal's lattice at 0 K, with no spin–orbit coupling or zero-point energy. The learned potential PET-MAD proposed the starting structures, and gives none of the values. Structures and vibrations are r²SCAN's, without spin, with 0.25 eV of Gaussian smearing and k-points about 0.26 Å⁻¹ apart. Energies are single points on an interpolated mesh that is three times as fine, extrapolated from 0.15 eV of smearing to none, each with a search for lower electronic and magnetic states at 0.34 Å⁻¹. PBEsol and RPBE take those structures, scaled to their own volumes of the crystal. The smooth cutoff's middle is 450 eV in r²SCAN and 360 eV in the others. Each energy is corrected to zero pressure, by r²SCAN's stress and bulk modulus. The vibrations of form 2, form 3 and form 5 were run separately, in 30 minutes on an H100, and aren't among its listed runs.", "lab_check": "This method missed its lab check. The main method differed from the measured values of 12 energies of vacancies' formation and migration by 12% on average; 5 elements' activation energies of self-diffusion by 3% on average; 5 elements' diffusion coefficients at high temperatures by a factor of 6.9 on average (all too low); 7 tracers' activation energies in compounds by 27% on average (5 too high); and 4 tracers' diffusion coefficients in compounds by a factor of 110 on average (all too low). Those are in Al, Co, Cu, Mo, MoSi2, Ni2Si, Ni3Al, NiAl, TiAl and W, and we found no firm value for Ru, Rh or Ir. Only the compounds' tracers were outside our limits. Compounds were taken as exactly stoichiometric, though a slight excess of one element can move their energies by more than these misses.", "our_tests": "In r²SCAN, in five or six crystals of high symmetry, cells of over twice the size moved 24 single defects' formation energies by 2% on average (0.13 eV at most), and 10 vacancies' barriers by 2% (0.08 eV). One of those cells' 9 searches for an interstitial missed its lowest form, by 0.2 eV. Denser k-points moved such energies by under 1% on average, and prefactors by up to threefold. A second search, on another potential, repeated 20 of 20 defects' barriers, and VASP's single points differed on 13 by under 1% on average (0.04 eV at most). A search can still miss a lower form or route. ", "about": "As this defect travels it carries 1 Al atom with it. A migration barrier is the highest saddle of the lowest route found on which the defect advances without end, over the lowest form that has the same atoms, which needn't lie on that route. How much it carries depends on its number too, so the activation energy adds its formation energy, with atoms taken from or given to the bulk. That is an effective energy at 300 °C, with the chemical potentials that the bulk's single defects set at the exact composition. Rates are from classical harmonic transition-state theory, with the forms in equilibrium with each other, and are poor for barriers under about 0.15 eV. All methods use r²SCAN's vibrations of all the free atoms, in which any mode under 1.0 THz counts as that, but for a saddle's unstable one. Diffusion is that of a walk on the listed hops. A hop with no prefactor of its own takes that of r²SCAN's limiting one, and a form with no vibrations of its own takes the entropy of r²SCAN's lowest. The walk's count of parallel paths can be threefold off. The temperatures stand for a working chip, an accelerated test and the hottest step in making its wiring, at zero pressure. The current's force isn't calculated here. Since a and c aren't at right angles, a route along either counts for both, by its component, and some other direction in their plane may have a higher barrier. Lengths are in Å, volumes in Å³, charges in e and moments in μB. Bader charges are rough, and are left out where the program found their basins unstable. In r²SCAN the Al interstitial rests at 0 K as Al on Cu's site and Cu interstitial, which is 0.65 eV lower, and its barrier counts from there.", "search": {"about": "The potential tried the extra atom's hops, alone and in exchange with a neighbour. The defect could have at most two further misplaced atoms or empty sites, within about 5 Å. It sought no saddle over 7 eV. r²SCAN screened the likely hops by single points, and refined the lowest routes by climbing-image elastic bands.", "on the potential": {"forms": 15, "elastic bands": 99}, "in r²SCAN": {"single points": 15, "relaxations": 6, "elastic bands": 4}}, "effective formation energy of its lowest form, eV": {"r²SCAN": 0.89, "PBEsol": 0.95, "RPBE": 0.82, "spread": "0.13 eV, or 15% of their mean size"}, "binding energy of form 1 against its parts far apart (Al on Cu's site and Cu interstitial), in eV, positive if bound": {"r²SCAN": 0.1, "PBEsol": 0.1, "RPBE": 0.09}, "supercell": [[2.0673, 10.164, 5.6228], [-2.0673, 10.164, -5.6228], [-11.975, 0.0, -0.0005]], "perfect crystal, in r²SCAN": {"Al": {"mean Bader charge": 1.52, "mean Bader volume": 8.84}, "Cu": {"mean Bader charge": -1.52, "mean Bader volume": 18.56}}, "forms, with energies over each method's lowest": [{"form": 1, "energy, eV": {"r²SCAN": 0.0, "PBEsol": 0.0, "RPBE": 0.0}, "in r²SCAN": {"parts": [{"part": "Al on Cu's site", "site's multiplicity and symmetry": "2, 2/m", "neighbours": {"Cu": "4 at 2.49 to 2.52, 1 at 2.54", "Al": "2 at 2.62, 1 at 2.68, 1 at 2.69, 1 at 2.72, 1 at 2.82"}}, {"part": "Cu interstitial", "neighbours": {"Al": "1 at 2.38, 1 at 2.43, 2 at 2.47, 2 at 2.50, 1 at 2.52", "Cu": "1 at 2.57, 1 at 2.68, 1 at 2.80, 1 at 2.92, 1 at 3.03"}}], "the parts' distances from each other, from an antisite's lattice site": [2.54], "structure": {"elements, in order": "Al51Cu50", "positions": [[-4.0237, 8.128, -2.818], [-7.9764, 7.9901, -2.8409], [-12.0321, 8.1202, -2.5942], [-7.4371, 8.1248, 0.0022], [-10.5118, 18.3018, 0.0295], [-1.9413, 14.2445, 2.7876], [-5.9329, 14.2283, 2.5967], [-9.969, 14.2347, 3.0278], [-7.4114, 4.0425, 0.0182], [-10.5403, 14.2399, 0.035], [-10.0273, 6.0945, -2.7872], [-2.0104, 6.1008, -3.0254], [-6.0334, 6.0656, -2.5867], [-1.445, 6.0945, -0.0316], [-4.4719, 16.2045, 0.0292], [-1.942, 10.1605, 2.7612], [-5.9229, 10.1908, 2.5894], [-9.9656, 10.1578, 2.9904], [-5.631, 10.2375, 5.5501], [-10.5236, 10.1657, 0.0439], [-7.9618, 12.2094, 2.8123], [0.0756, 12.2042, 2.5734], [-3.9709, 12.1903, 3.0169], [-1.464, 2.0246, -0.0336], [-4.5467, 12.1995, 0.0129], [-1.9671, 6.0972, 2.798], [-5.9236, 6.0768, 2.5998], [-9.9719, 6.1091, 3.0253], [-7.4881, 16.2101, 0.0138], [-10.5419, 6.0904, 0.0413], [-7.9454, 8.1168, 2.8134], [0.0614, 8.1195, 2.5813], [-4.0044, 8.1392, 2.8716], [-1.4671, 18.3052, -0.0338], [-4.5482, 8.1233, -0.0103], [-4.0086, 12.2026, -2.8221], [-8.0097, 12.3409, -2.9769], [-12.0473, 12.2077, -2.5913], [-7.4386, 12.195, -0.0227], [-10.5185, 2.0276, 0.0251], [-10.0517, 14.2453, -2.7811], [-2.0152, 14.247, -3.0311], [-6.0282, 14.2352, -2.5891], [-1.4463, 14.2367, -0.0286], [-4.544, 4.0475, 0.018], [-10.0874, 10.1639, -2.748], [-2.0003, 10.1589, -3.0121], [-5.9621, 10.1952, -2.5185], [-1.4288, 10.1668, -0.0446], [-6.2967, 10.2361, -5.7464], [-5.9774, 18.3522, -0.0333], [-5.9575, 8.1504, -4.2563], [-2.1429, 8.1266, -1.3533], [-9.8083, 8.1228, -1.234], [-10.2118, 8.125, -4.3238], [-5.9862, 14.2324, 0.0082], [-3.8419, 14.2127, 1.3592], [-2.1433, 4.0712, -1.352], [-9.7798, 4.0617, -1.2718], [-8.1896, 14.2176, 1.2959], [-0.003, 16.2789, -0.0052], [-9.8378, 16.2623, 1.3593], [-8.1342, 6.0502, -1.3079], [-3.7956, 6.0954, -1.2916], [-2.1861, 16.2689, 1.2852], [-5.9941, 10.1651, 0.0031], [-3.8429, 10.1693, 1.3212], [-0.0349, 10.1604, 4.2159], [-7.7678, 10.1598, 4.2741], [-8.1699, 10.1617, 1.305], [-0.0019, 12.2009, 0.0011], [-9.8227, 12.2021, 1.3383], [-6.0622, 12.2395, 4.2449], [-1.7153, 12.249, 4.2695], [-2.193, 12.2005, 1.2781], [-5.9852, 6.0812, 0.0099], [-3.8421, 6.0838, 1.3291], [-2.1525, 16.2672, -1.3548], [-9.777, 16.2741, -1.2789], [-8.182, 6.0912, 1.2932], [-0.0028, 8.1263, 0.0042], [-9.8248, 8.126, 1.3529], [-6.0163, 8.124, 4.2576], [-1.768, 8.1129, 4.2952], [-2.1798, 8.1307, 1.2483], [-5.9818, 1.9652, -0.0031], [-5.9185, 12.2013, -4.2508], [-2.1459, 12.2032, -1.342], [-9.7952, 12.2066, -1.2666], [-10.2666, 12.2303, -4.3072], [-0.0043, 4.0575, -0.0048], [-9.8456, 4.0735, 1.3547], [-8.1353, 14.2399, -1.3409], [-3.7896, 14.2145, -1.2976], [-2.1915, 4.0671, 1.275], [0.0036, -0.0016, -0.0068], [-11.9203, 10.1622, -4.2616], [-8.1338, 10.1617, -1.3534], [-3.7656, 10.1626, -1.2685], [-4.2055, 10.1614, -4.307], [-5.8759, 20.2767, 1.5929]]}}}, {"form": 2, "energy, eV": {"r²SCAN": 0.14, "PBEsol": 0.09, "RPBE": 0.1}, "in r²SCAN": {"parts": [{"part": "Al on Cu's site", "site's multiplicity and symmetry": "4, m"}, {"part": "Cu interstitial", "neighbours": {"Al": "1 at 2.39, 3 at 2.44, 1 at 2.49, 1 at 2.51, 1 at 2.98", "Cu": "1 at 2.57, 2 at 2.62, 1 at 2.91, 1 at 2.95, 1 at 3.02"}}], "the parts' distances from each other, from an antisite's lattice site": [3.01], "its vibrations' entropy over form 1's, with thermal expansion, in k": 0.6, "its share of these defects at 300 °C": 0.09}}, {"form": 3, "energy, eV": {"r²SCAN": 0.17, "PBEsol": 0.11, "RPBE": 0.1}, "in r²SCAN": {"parts": [{"part": "Al on Cu's site", "site's multiplicity and symmetry": "4, m"}, {"part": "Cu interstitial", "neighbours": {"Al": "1 at 2.40, 3 at 2.45, 1 at 2.49, 1 at 2.51, 1 at 2.60", "Cu": "2 at 2.63, 2 at 2.87"}}], "the parts' distances from each other, from an antisite's lattice site": [2.56], "its vibrations' entropy over form 1's, with thermal expansion, in k": 0.4, "its share of these defects at 300 °C": 0.02}}, {"form": 4, "energy, eV": {"r²SCAN": 0.17, "PBEsol": 0.17, "RPBE": 0.14}, "in r²SCAN": {"parts": [{"part": "Al on Cu's site", "site's multiplicity and symmetry": "2, 2/m"}, {"part": "Cu interstitial", "neighbours": {"Al": "1 at 2.37, 4 at 2.43, 1 at 2.47", "Cu": "2 at 2.57, 1 at 2.62, 2 at 2.90"}}], "the parts' distances from each other, from an antisite's lattice site": [4.46]}}, {"form": 5, "energy, eV": {"r²SCAN": 0.2, "PBEsol": 0.14, "RPBE": 0.14}, "in r²SCAN": {"parts": [{"part": "Al on Cu's site", "site's multiplicity and symmetry": "4, m"}, {"part": "Cu interstitial", "neighbours": {"Al": "1 at 2.36, 2 at 2.42, 1 at 2.45, 1 at 2.50, 1 at 2.51", "Cu": "2 at 2.61, 1 at 2.64, 2 at 2.76"}}], "the parts' distances from each other, from an antisite's lattice site": [3.6], "its vibrations' entropy over form 1's, with thermal expansion, in k": 0.5, "its share of these defects at 300 °C": 0.01}}, {"form": 6, "energy, eV": {"r²SCAN": 0.65, "PBEsol": 0.6, "RPBE": 0.52}, "in r²SCAN": {"parts": [{"part": "Al interstitial", "neighbours": {"Al": "1 at 2.48, 3 at 2.56, 1 at 2.59, 1 at 2.62", "Cu": "2 at 2.54, 1 at 2.57, 2 at 2.81, 2 at 3.06"}}]}}], "hops, with energies likewise": [{"hop": 1, "from form": 6, "to form": 6, "moves": ["Al goes 2.01 Å, from Al's site to off the sites", "Al goes 2.01 Å, from off the sites to Al's site"], "saddle, eV": {"r²SCAN": 0.94, "PBEsol": 0.84, "RPBE": 0.72}, "r²SCAN Vineyard prefactor from form 1, THz": 9.6}, {"hop": 2, "from form": 6, "to form": 6, "moves": ["Al goes 2.31 Å along about ⟨101⟩, from off the sites to Al's site", "Al goes 2.17 Å, from Al's site to off the sites"], "saddle, eV": {"r²SCAN": 1.0, "PBEsol": 0.93, "RPBE": 0.78}}, {"hop": 3, "from form": 6, "to form": 6, "moves": ["Al goes 2.14 Å along about ⟨10-2⟩, from off the sites to Al's site", "Al goes 2.14 Å along about ⟨10-2⟩, from Al's site to off the sites"], "saddle, eV": {"r²SCAN": 1.28, "PBEsol": 1.1, "RPBE": 1.01}, "r²SCAN Vineyard prefactor from form 1, THz": 330.0}, {"hop": 4, "from form": 6, "to form": 6, "moves": ["Al goes 2.33 Å along about ⟨212⟩, from Al's site to off the sites", "Al goes 2.19 Å, from off the sites to Al's site"], "saddle, eV": {"r²SCAN": 1.28, "PBEsol": 1.18, "RPBE": 1.01}, "r²SCAN Vineyard prefactor from form 1, THz": 24.0}], "directions": {"along a": {"note": "In r²SCAN the lowest routes run no nearer than 55° to this direction, and count by their component. To go straight that way takes a higher hop.", "the hops in one period of r²SCAN's route, each in some orientation and sense": [3, 2], "limiting hop": {"r²SCAN": 3, "PBEsol": 3, "RPBE": 3}, "migration barrier, eV": {"r²SCAN": 1.28, "PBEsol": 1.1, "RPBE": 1.01, "spread": "0.27 eV, or 24% of their mean size"}, "form 1 isn't on this route, whose barrier from its own lowest form is, in eV": {"r²SCAN": 0.63, "PBEsol": 0.51, "RPBE": 0.49}, "activation energy, with its formation, eV": {"r²SCAN": 2.17, "PBEsol": 2.06, "RPBE": 1.83, "spread": "0.34 eV, or 17% of their mean size"}, "r²SCAN migration volume": -2.8, "rates": {"r²SCAN unstable mode, i THz": 2.8, "r²SCAN Vineyard prefactor from form 1, in the fixed cell, THz": 330.0, "prefactor with thermal expansion, as used, THz": 110.0, "log10 of the passages over one such saddle each way, per second, over the number of defects in the lowest form": {"100 °C": {"r²SCAN": -3.2, "PBEsol": -0.9, "RPBE": 0.4, "spread": 3.6}, "300 °C": {"r²SCAN": 2.8, "PBEsol": 4.3, "RPBE": 5.2, "spread": 2.4}, "400 °C": {"r²SCAN": 4.5, "PBEsol": 5.8, "RPBE": 6.5, "spread": 2.0}}}, "log10 of the defect's own diffusion coefficient at 300 °C, in cm²/s": {"r²SCAN": -12.6, "PBEsol": -11.3, "RPBE": -10.3}, "limiting saddle, in r²SCAN": {"moving atoms": [{"element": "Al", "off the straight line": 0.16, "neighbours": {"Cu": "1 at 2.40, 2 at 2.51, 2 at 2.88, 1 at 2.96", "Al": "1 at 2.49, 2 at 2.58, 1 at 2.77, 1 at 2.98, 1 at 3.07"}}, {"element": "Al", "off the straight line": 0.16, "neighbours": {"Cu": "1 at 2.40, 2 at 2.51, 2 at 2.88, 1 at 2.96", "Al": "1 at 2.49, 2 at 2.58, 1 at 2.77, 1 at 2.98, 1 at 3.07"}}], "structure": {"elements, in order": "Al51Cu50", "positions": [[-7.9401, 8.1312, -3.0104], [-12.09, 8.1312, -2.6131], [-7.502, 8.1312, -0.0212], [-10.4606, 18.2952, 0.0204], [-1.9601, 14.1945, 2.8113], [-5.9765, 14.1519, 2.5656], [-9.9186, 14.1519, 3.0565], [-7.4266, 4.0761, -0.0276], [-10.5359, 14.2401, 0.0268], [-10.015, 6.0835, -2.8117], [-1.9226, 5.8478, -2.9577], [-6.1321, 5.8479, -2.6654], [-1.4694, 6.098, -0.0247], [-4.5179, 16.2621, 0.0246], [-1.96, 10.1885, 2.8112], [-5.9338, 10.1428, 2.5937], [-9.9614, 10.1427, 3.0284], [-5.3573, 10.1616, 5.6105], [-10.538, 10.1616, 0.0116], [-7.9476, 12.1628, 2.811], [0.0647, 12.1906, 2.5899], [-3.9849, 12.1905, 3.0327], [-1.4297, 2.0182, 0.0103], [-4.5577, 12.1822, -0.0104], [-1.9601, 6.0739, 2.8113], [-5.9338, 6.1197, 2.5937], [-9.9614, 6.1196, 3.0284], [-7.4245, 16.2648, -0.0123], [-10.538, 6.1008, 0.0116], [-7.9476, 8.1312, 2.811], [0.0401, 8.1311, 2.5084], [-3.9601, 8.1312, 3.1144], [-1.4988, 18.2952, -0.4238], [-4.4892, 8.1312, 0.4241], [-4.0275, 12.2319, -2.8115], [-8.0438, 12.2744, -3.0571], [-11.9859, 12.2745, -2.5663], [-7.4266, 12.1863, -0.0276], [-10.5358, 2.0224, 0.0269], [-10.0149, 14.2636, -2.8118], [-2.0026, 14.2358, -3.0329], [-6.0522, 14.2359, -2.5902], [-1.4298, 14.2442, 0.0102], [-4.5578, 4.0802, -0.0105], [-10.0149, 10.1789, -2.8117], [-1.9227, 10.4146, -2.9577], [-6.1322, 10.4143, -2.6655], [-1.4694, 10.1644, -0.0248], [-6.5853, 10.1643, -5.5983], [-5.1389, 8.1312, -1.9843], [-2.9157, 8.1312, -3.6384], [-5.9679, 18.2952, 0.0568], [-5.7996, 8.1313, -4.2908], [-2.2553, 8.1312, -1.3316], [-9.7854, 8.1312, -1.3211], [-10.2445, 8.1312, -4.3024], [-5.9915, 14.2229, -0.0168], [-3.8485, 14.182, 1.3244], [-2.139, 4.018, -1.3246], [-9.7806, 4.0537, -1.2739], [-8.1819, 14.2177, 1.2732], [-0.0189, 16.3204, 0.0606], [-9.809, 16.244, 1.3482], [-8.1535, 6.0801, -1.3491], [-3.804, 6.1099, -1.3285], [-2.1832, 16.274, 1.3284], [-5.9687, 10.1059, -0.0609], [-3.8387, 10.2293, 1.3764], [-0.0814, 10.2293, 4.2463], [-7.7194, 10.1563, 4.3524], [-8.1758, 10.1563, 1.2697], [0.004, 12.2035, 0.0166], [-9.8207, 12.1889, 1.342], [-6.0745, 12.1889, 4.2801], [-1.7232, 12.2009, 4.3477], [-2.197, 12.2009, 1.2749], [-5.9687, 6.1566, -0.061], [-3.8387, 6.033, 1.3762], [-2.1487, 16.1971, -1.3766], [-9.7867, 16.2701, -1.2703], [-8.1758, 6.1061, 1.2695], [-0.0196, 8.1312, -0.057], [-9.8305, 8.1312, 1.3297], [-6.0647, 8.1312, 4.2924], [-1.7542, 8.1312, 4.2819], [-2.166, 8.1312, 1.3407], [-5.9915, 2.0395, -0.0168], [-5.9158, 12.2444, -4.2985], [-2.139, 12.2444, -1.3247], [-9.7806, 12.2087, -1.2739], [-10.2491, 12.2087, -4.3496], [0.004, 4.0589, 0.0167], [-9.8207, 4.0735, 1.342], [-8.1418, 14.2375, -1.3427], [-3.7906, 14.2255, -1.2752], [-2.197, 4.0615, 1.2749], [-0.0188, -0.058, 0.0605], [-11.8763, 10.1823, -4.2745], [-8.1535, 10.1823, -1.349], [-3.8041, 10.1525, -1.3285], [-4.2505, 10.1524, -4.2944]]}}}, "along b": {"the hops in one period of r²SCAN's route, each in some orientation and sense": [1], "limiting hop": {"r²SCAN": 1, "PBEsol": 1, "RPBE": 1}, "migration barrier, eV": {"r²SCAN": 0.94, "PBEsol": 0.84, "RPBE": 0.72, "spread": "0.22 eV, or 26% of their mean size"}, "form 1 isn't on this route, whose barrier from its own lowest form is, in eV": {"r²SCAN": 0.28, "PBEsol": 0.24, "RPBE": 0.2}, "activation energy, with its formation, eV": {"r²SCAN": 1.83, "PBEsol": 1.79, "RPBE": 1.54, "spread": "0.29 eV, or 17% of their mean size"}, "r²SCAN migration volume": 0.1, "rates": {"r²SCAN unstable mode, i THz": 1.7, "r²SCAN Vineyard prefactor from form 1, in the fixed cell, THz": 9.6, "prefactor with thermal expansion, as used, THz": 10.0, "log10 of the passages over one such saddle each way, per second, over the number of defects in the lowest form": {"100 °C": {"r²SCAN": 0.4, "PBEsol": 1.7, "RPBE": 3.3, "spread": 2.9}, "300 °C": {"r²SCAN": 4.8, "PBEsol": 5.6, "RPBE": 6.7, "spread": 1.9}, "400 °C": {"r²SCAN": 6.0, "PBEsol": 6.7, "RPBE": 7.6, "spread": 1.6}}}, "log10 of the defect's own diffusion coefficient at 300 °C, in cm²/s": {"r²SCAN": -10.4, "PBEsol": -9.6, "RPBE": -8.5}, "limiting saddle, in r²SCAN": {"moving atoms": [{"element": "Al", "off the straight line": 0.08, "neighbours": {"Cu": "1 at 2.44, 2 at 2.49, 1 at 2.61, 1 at 3.03", "Al": "2 at 2.55, 1 at 2.61, 2 at 2.70, 1 at 2.87"}}, {"element": "Al", "off the straight line": 0.08, "neighbours": {"Cu": "1 at 2.44, 2 at 2.49, 1 at 2.61, 1 at 3.03", "Al": "2 at 2.55, 1 at 2.61, 2 at 2.70, 1 at 2.87"}}], "structure": {"elements, in order": "Al51Cu50", "positions": [[-8.1443, 8.2487, -3.1716], [-12.0258, 8.1359, -2.5988], [-7.5553, 8.1442, 0.0814], [-10.5626, 18.2905, 0.0248], [-1.7398, 14.1413, 2.6696], [-6.077, 14.1119, 2.4511], [-9.9586, 14.2248, 3.024], [-7.5553, 4.0525, 0.0814], [-10.5625, 14.2343, 0.0248], [-10.0182, 6.0984, -2.8216], [-1.9809, 6.0984, -3.0006], [-6.0276, 4.7945, -2.0064], [-1.4581, 6.0984, -0.0168], [-4.5103, 16.2624, 0.085], [-1.9467, 10.1558, 2.7975], [-5.9505, 10.1546, 2.5851], [-9.9588, 10.1276, 3.0381], [-5.3651, 10.1716, 5.5998], [-10.5246, 10.1625, 0.0282], [-7.9857, 12.1834, 2.8333], [0.093, 12.1234, 2.6071], [-3.9648, 12.1551, 3.0102], [-1.4251, 2.0374, -0.0231], [-4.5566, 12.1768, -0.0049], [-1.9723, 6.0984, 2.8337], [-5.9239, 6.0984, 2.6439], [-9.9787, 6.0984, 3.0644], [-7.4204, 16.2624, -0.0218], [-10.5088, 6.0984, 0.0184], [-7.9698, 8.1301, 2.8481], [0.0549, 8.1223, 2.6059], [-3.9824, 8.1431, 3.0201], [-1.4775, 18.2823, -0.0537], [-4.432, 8.1411, 0.0426], [-4.0139, 12.205, -2.8254], [-8.0178, 12.2061, -3.0377], [-12.0261, 12.2331, -2.5847], [-7.4324, 12.1892, -0.023], [-10.5246, 2.0343, 0.0282], [-10.0371, 14.2306, -2.7747], [-2.0124, 14.2384, -3.0169], [-6.0497, 14.2177, -2.6028], [-1.4775, 14.2425, -0.0537], [-4.4319, 4.0557, 0.0426], [-10.053, 10.1773, -2.7895], [-1.9743, 10.2373, -3.0157], [-6.0321, 10.2056, -2.6126], [-1.4252, 10.1593, -0.0231], [-6.6239, 10.184, -5.6277], [-6.0276, 7.4021, -2.0065], [-3.8071, 8.2194, -2.9533], [-5.983, 18.2984, -0.0358], [-5.8909, 8.2011, -4.3034], [-2.1112, 8.137, -1.3246], [-9.7899, 8.128, -1.2825], [-10.3076, 8.1297, -4.397], [-5.983, 14.2263, -0.0359], [-3.8236, 14.1596, 1.3193], [-2.1112, 4.0597, -1.3246], [-9.7899, 4.0688, -1.2826], [-8.2403, 14.231, 1.2259], [-0.0377, 16.2624, 0.037], [-9.8395, 16.2624, 1.3417], [-8.0681, 6.0984, -1.4272], [-3.8538, 6.0984, -1.37], [-2.2933, 16.2624, 1.4413], [-5.9932, 10.1221, -0.0278], [-3.8545, 10.1562, 1.3447], [-0.0717, 10.1583, 4.2736], [-7.7112, 10.156, 4.3536], [-8.1851, 10.1826, 1.2932], [0.0001, 12.2016, 0.0038], [-9.8323, 12.1973, 1.3425], [-6.0751, 12.1897, 4.2609], [-1.6942, 12.1779, 4.3364], [-2.1932, 12.156, 1.2523], [-6.0026, 6.0984, 0.1158], [-3.8372, 6.0984, 1.3543], [-2.161, 16.2624, -1.3292], [-9.7915, 16.2624, -1.2656], [-8.2047, 6.0984, 1.3283], [0.0099, 8.1243, 0.0051], [-9.8438, 8.1253, 1.3684], [-6.0636, 8.13, 4.2678], [-1.734, 8.1306, 4.3215], [-2.1719, 8.1235, 1.3051], [-5.9932, 2.0747, -0.0278], [-5.9218, 12.2045, -4.2781], [-2.139, 12.2024, -1.3492], [-9.7785, 12.2047, -1.2693], [-10.2524, 12.1781, -4.3296], [0.01, 4.0724, 0.0051], [-9.8438, 4.0714, 1.3684], [-8.1309, 14.2308, -1.355], [-3.8013, 14.2301, -1.3013], [-2.1719, 4.0733, 1.3051], [0.0001, -0.0048, 0.0038], [-11.8996, 10.1634, -4.2803], [-8.1424, 10.171, -1.3619], [-3.7615, 10.1828, -1.2864], [-4.2605, 10.2048, -4.3706]]}}}, "along c": {"the hops in one period of r²SCAN's route, each in some orientation and sense": [3, 2], "limiting hop": {"r²SCAN": 3, "PBEsol": 3, "RPBE": 3}, "energies and rates": "the same as along a", "log10 of the defect's own diffusion coefficient at 300 °C, in cm²/s": {"r²SCAN": -12.1, "PBEsol": -10.8, "RPBE": -9.9}}}, "for reference, copper's vacancy, calculated alike": {"migration barrier, eV": {"r²SCAN": 0.81, "PBEsol": 0.82, "RPBE": 0.69}, "activation energy, with its formation, eV": {"r²SCAN": 1.96, "PBEsol": 2.07, "RPBE": 1.68}}, "run_times": ["r²SCAN relaxation of the crystal, and its stresses in each functional, in our DFT code (10 atoms): 344 s on 16 vCPUs (AMD EPYC).", "r²SCAN relaxation in our DFT code, 4 runs (100 to 101 atoms): 18 to 61 s each on 16 vCPUs (AMD EPYC).", "r²SCAN single point, with a search for lower electronic states, in our DFT code (100 atoms): 215 s on 16 vCPUs (AMD EPYC).", "PBEsol single point, with a search for lower electronic states, in our DFT code, 10 runs (100 to 101 atoms): 12 to 20 s each on one H200.", "RPBE single point, with a search for lower electronic states, in our DFT code, 11 runs (100 to 101 atoms): 11 to 24 s each on one H200.", "r²SCAN vibrations in our DFT code, 4 runs (100 to 101 atoms): 30 to 662 s each on one H200.", "search for forms and paths on a learned potential (101 atoms): 1,027 s on 16 vCPUs (Intel Xeon).", "r²SCAN single points on proposed structures in our DFT code, 3 runs (101 atoms): 136 to 252 s each on 16 vCPUs (AMD EPYC).", "r²SCAN relaxation in our DFT code, 3 runs (101 atoms): 8 to 10 s each on one H200.", "r²SCAN climbing-image elastic band in our DFT code, 4 runs (101 atoms): 22 to 30 s each on one H200.", "r²SCAN single point, with a search for lower electronic states, in our DFT code, 10 runs (101 atoms): 17 to 23 s each on one H200.", "PBEsol single point, with a search for lower electronic states, in our DFT code (101 atoms): 16 s on one H100.", "r²SCAN vibrations, for some of the atoms, in our DFT code, 6 runs (101 atoms): 3,075 to 13,259 s each on 16 vCPUs (AMD EPYC, Intel Xeon).", "r²SCAN vibrations, for some of the atoms, in our DFT code (101 atoms): 106 s on one H100.", "r²SCAN vibrations in our DFT code (101 atoms): 404 s on one H100."]}